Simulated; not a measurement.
{"solid": "AlP", "about": "A crystal that was tested as a rival to conductors in their atomic layer deposition. It may be unstable, or no solid at these temperatures. It was relaxed from a database's structure, with no shaking. No other forms were searched, so this needn't be the lowest or the usual one.", "method": "Plane-wave PAW DFT, with no Hubbard U or spin–orbit coupling. rev-vdW-DF2 made the structures, and the other functionals are single points on those. Each energy had a search for lower electronic states, and is extrapolated to no smearing. optB88-vdW is close kin to rev-vdW-DF2, so their agreement shows little, and RPBE has no dispersion, which leaves layered and molecular crystals strained or unbound. Every functional's thermal terms come from rev-vdW-DF2's harmonic phonons (by phonopy), at a fixed volume, with no electronic, magnetic or configurational entropy. Melting, sublimation and other changes of phase are ignored.", "lab_check": "This sort of solid hasn't been checked against measurements here.", "formation_in_eV_an_atom": {"from": "solid Al and black phosphorus", "static_energy": {"rev-vdW-DF2": -0.678, "r²SCAN+rVV10": -0.735, "optB88-vdW": -0.767, "RPBE": -0.654}, "agreement_on_that": "The methods agree on the sign, and range over 0.11 eV an atom, or 16% of their mean.", "enthalpy_at_298_K": {"rev-vdW-DF2": -0.673, "r²SCAN+rVV10": -0.73, "optB88-vdW": -0.762, "RPBE": -0.649}, "free_energy_at_200_°C": {"rev-vdW-DF2": -0.653, "r²SCAN+rVV10": -0.71, "optB88-vdW": -0.741, "RPBE": -0.628}, "free_energy_at_300_°C": {"rev-vdW-DF2": -0.648, "r²SCAN+rVV10": -0.705, "optB88-vdW": -0.737, "RPBE": -0.623}, "free_energy_at_400_°C": {"rev-vdW-DF2": -0.643, "r²SCAN+rVV10": -0.7, "optB88-vdW": -0.732, "RPBE": -0.618}}, "in_rev-vdW-DF2": {"space_group": "F-43m (216)", "volume_in_Å³_an_atom": 20.7, "shortest_distances_in_Å": {"Al–P": 2.378}, "structure": {"cell": {"a_Å": 3.883, "b_Å": 3.883, "c_Å": 3.883, "alpha": 60.0, "beta": 60.0, "gamma": 60.0}, "fractional_positions": "Al 0.0000 0.0000 0.0000; P 0.2500 0.2500 0.2500"}, "phonons": {"atoms_in_the_supercell": 26, "highest_in_cm⁻¹_with_no_LO–TO_splitting": 436, "zero_point_energy_in_eV_an_atom": 0.055, "entropy_at_298_K_in_J/K_a_mole_of_formula_units": 43.2}}, "Kohn–Sham_gap_in_eV_on_the_k-mesh,_which_can_miss_the_band_edges_or_a_crossing": {"rev-vdW-DF2": 1.62, "r²SCAN+rVV10": 1.89, "optB88-vdW": 1.72, "RPBE": 1.7}, "doubts": ["Some of these results are doubtful; see the notes after them."], "notes_on_the_results": {"doubts": ["0.2% of its modes are imaginary, down to 42i cm⁻¹, so either this structure would distort or the supercell or its k-mesh is too small. They count as 50 cm⁻¹, which makes its entropy doubtful."]}, "run_times": ["rev-vdW-DF2 relaxation of a crystal (2 atoms): 4 s on 16 vCPUs (AMD EPYC).", "rev-vdW-DF2 single point, with a search for lower electronic states (2 atoms): 5 s on 16 vCPUs (AMD EPYC).", "r²SCAN+rVV10 single point, with a search for lower electronic states (2 atoms): 5 s on 16 vCPUs (AMD EPYC).", "optB88-vdW single point, with a search for lower electronic states (2 atoms): 5 s on 16 vCPUs (AMD EPYC).", "RPBE single point, with a search for lower electronic states (2 atoms): 6 s on 16 vCPUs (AMD EPYC).", "rev-vdW-DF2 forces for phonopy's finite displacements, in the DFT code (26 atoms): 13 s on 16 vCPUs (AMD EPYC)."]}